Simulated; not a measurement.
{"formula": "Na2Ag(CO3)2", "space_group": "P2_1/c", "property": "effective masses", "method": {"name": "r²SCAN without spin–orbit coupling or phonons, as the bare bands' conductivity masses, averaged over each edge's carriers at 300 K", "program": "The DFT code and BoltzTraP2 26.3.1"}, "notes": ["A carrier's mass is the harmonic mean over directions.", "The distance to the next band is the least at one k-point, among the states within 0.1 eV of the edge.", "The moments are held in their order, which a real crystal may have lost at 300 K. Another order, even of nearly the same energy, can halve or double a heavy mass.", "Values are capped at 50 mₑ. A heavier mass is only rough, and the interpolation's noise can make it far too light.", "The remaining notes are on the crystal's structure and ground state.", "r²SCAN can choose the wrong magnetic order, or give one to a crystal that really has none."], "caution": "Some of these results are doubtful; see the notes after them.", "values": {"electron_mass_mₑ": 6.2, "electron_masses_by_direction_mₑ": {"along c": 3.9, "along b": 4.5, "normal to the bc plane": "over 50"}, "electron_density_of_states_mass_mₑ": 6.5, "effective_density_of_conduction_states_at_300_K_per_cm3": 4.2e+20, "distance_to_the_next_conduction_band_of_its_spin_eV": 0.07, "hole_mass_mₑ": 6.2, "hole_masses_by_direction_mₑ": {"along b": 2.9, "at 2° from c": 7.5, "at 2° from the normal to the bc plane": "over 50"}, "hole_density_of_states_mass_mₑ": 5.7, "effective_density_of_valence_states_at_300_K_per_cm3": 3.4e+20, "distance_to_the_next_valence_band_of_its_spin_eV": 0.09}, "structure": {"cell": {"a": 5.769, "b": 8.32, "c": 6.314, "beta": 114.29}, "sites": [["Na", "4e", 0.3592, 0.0872, 0.6914], ["Ag", "2a", 0, 0, 0], ["C", "4e", 0.2104, 0.7267, 0.8822], ["O", "4e", 0.0086, 0.2403, 0.1164], ["O", "4e", 0.252, 0.577, 0.8488], ["O", "4e", 0.3779, 0.6669, 0.4143]], "relaxed_in": "r²SCAN", "starting_structure": "a guess, made by putting other elements into another crystal's structure, and relaxing or resizing it with learned potentials"}, "ground_state": {"method": "r²SCAN", "program": "dft", "energy_above_hull_meV_per_atom": 0, "magnetic_order": "antiferromagnetic", "kind_of_order_is_decided_in_this_method": false}, "notes_on_the_results": {"notes": ["Electrons: 3.88 mₑ along c, 4.45 along b and over 4800 normal to the bc plane, with a harmonic mean of 6.22. Their density-of-states mass, with all bands and valleys, is 6.51 mₑ. At the edge's own wavevector, the next band of its spin lies 0.32 eV higher. Among the states within 0.1 eV of the edge, that vertical distance falls to about 0.07 eV.", "Holes: 2.94 mₑ along b, 7.51 at 2° from c and 82 at 2° from the normal to the bc plane, with a harmonic mean of 6.19. Their density-of-states mass, with all bands and valleys, is 5.70 mₑ. At the edge's own wavevector, the next band of its spin lies 0.37 eV lower. Among the states within 0.1 eV of the edge, that vertical distance falls to about 0.09 eV.", "The gap of these bands, 0.62 eV, is well under HSE06's, 1.92, so their edges may be other states than the real ones, or have other shapes.", "The magnetic cell is twice as large as the crystal's primitive cell. That folds the bands, so the next band can be the same one, brought from another wavevector.", "The remaining notes are on the crystal's structure and ground state.", "The magnetic order is undecided, since the lowest states are too close to rank with confidence.", "The gap depends on the order: in r²SCAN and on the same k-points, another state, with a net moment of 1.0 μB per formula unit, has a gap that is 0.11 eV narrower.", "Without a U, the gap in r²SCAN of a compound with moments on an open d shell can be several times too narrow."], "on_the_method": {"known_error": "We have no test on magnets or on bands as narrow as its electrons' and holes', whose masses depend strongly on the functional, and whose real carriers often hop as small polarons."}}, "run_times": {"this_property": ["r²SCAN single point with band energies, 6 runs (44 atoms, 72 k-points, spin-polarised): from 37 s (bands at 1 k-point) to 3.1 min (bands at 320 k-points) on 16 vCPUs, summing to 9.2 min.", "BoltzTraP2, band interpolation and Boltzmann transport (44 atoms, 8 bands, 389 irreducible k-points): 3 s on 4 vCPUs (AMD EPYC).", "Together these used 2.4 vCPU-hours."]}}